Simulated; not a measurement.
{"reaction": "CuI + CH3CH2I → Cu(C2H5)I2", "what": "Oxidative addition in the gas: the metal inserts into the C–I bond of CH3CH2I.", "about": "One reaction of two uncharged molecules in the gas. The first is a precursor for atomic layer or chemical vapour deposition, a fragment of one or the product of its earlier exchanges, and the other a co-reactant, etchant, by-product or radical that it may meet. Such reactions run where doses overlap, and are only analogues of those on a surface. The reaction was listed by rule, so the same pair may react faster in another way, and its molecules may never have been made. Each is taken as a monomer, though some, such as BH3 and many of Al's, dimerise. Formulas show which atoms are joined, and no multiple bonds.", "method": {"program": "PySCF 2.15.1, in Gaussian basis sets with density fitting. Elements beyond Kr have scalar-relativistic core potentials, and lighter ones no relativity.", "search": "The learned potential OrbMol-v2 searched each molecule's shapes, conformers and spins. It sought the path from random guesses with the bonds half made, and by drawing the free molecules together, and followed each saddle down on both sides. Isomers of one complex are taken to interconvert freely.", "structures": "The lowest few forms of each molecule and the lowest path's saddles were relaxed in ωB97X-D3(BJ), in def2-TZVP with def2-SVP on C and H. So were that path's intermediates, and the reactants' complex and the deepest one where the potential binds them by over 34 kJ/mol, in one whole spin. That functional also gave the harmonic vibrations (by finite differences), the dipoles, the Mayer bond orders and the Hirshfeld charges, whose free atoms are spherical, spin-restricted Hartree–Fock ones.", "energies": "Single points on those structures in def2-TZVPD, with no counterpoise correction. ωB97M-V is the main method, and each molecule has the spin that is lowest in it. Open shells are unrestricted, and so is a singlet saddle, pair's complex or molecule with a partly filled d shell, where ωB97X-D3(BJ) finds that lower. Those states were tested for stability only in that functional, from which the others start. The d⁰ molecules of Cr, Ru and Os were tested too, unless a doubt says otherwise, but are taken as open shells only where all four functionals prefer that by 8 kJ/mol or more, since exact exchange favours it. Other singlet molecules are restricted and untested. r²SCAN has no exact exchange, and usually puts barriers too low. Spin–orbit coupling is left out, but for the levels of free O, OH and halogen atoms, which are from separate first-order PBE0 runs in our DFT code.", "CCSD(T)": "On restricted Hartree–Fock orbitals with a frozen core, in def2-TZVPP, plus MP2's change on going to def2-QZVPP. It isn't extrapolated to a complete basis. Transition metals' outer s and p shells, and the d shells of Ga to Br and In to I, are correlated in these valence bases with no counterpoise correction, which overbinds their saddles and complexes (by up to 26 kJ/mol, or 39%, in a few tests in MP2).", "thermal_terms": "Ideal gases at 1 bar, of rigid rotors with unscaled harmonic vibrations, each in one conformer. The entropy of modes under about 100 cm⁻¹ is damped by Grimme's formula. All the methods share these terms.", "rates": "Transition-state theory from the free reactants over each saddle, with Eckart's tunnelling. That is in series with their meeting, as hard spheres 5 Å across, and with the products' parting, by detailed balance with such a meeting (or for a single product, with its falling apart at kT/h). They're forward rates, in the limit of high pressure, with any complex in a steady state. An error of 10 kJ/mol changes one eightfold at 300 °C. The shared entropies' error can be tenfold too, and isn't in the spread."}, "known_errors": ["Against measurements on small molecules, ωB97M-V missed three of our five marks. Its reaction enthalpies are off by 7 kJ/mol on average (8%) in 27 cases with no transition metal, which passed, and by 20 (24%) in 14 with one, which missed. Its 16 rates of abstraction are off threefold on average, which passed. Its 12 other rates are off twentyfold, and their changes between like cases by 106%, which missed. The worst are its only two of transition metals: Ti(NMe2)4 with NH3 is ten million times too slow, for no known reason, and Fe(CO)4 with H2, which changes spin, 20,000 times too fast. Its 20 activation energies are off by 7 kJ/mol (42%), which missed. In that order CCSD(T), which lacks that Ti case, is off by 6%, 16%, elevenfold, eightfold and 21%. Four more cases have no calculated rate. Nearly all the rates are of silanes and germanes, and none is of Mo, W, Ru, Rh or Ir, nor of an exchange between centres, a silylation, an addition to an oxo or a transfer of O.", "In 47 random cases with a rate, most of them small, a separate search from other random starts gave one over ten times higher in 1 (2%), by 300,000 times, and over ten times lower in 2.", "DFT refines only the potential's lowest saddle for a stage, unless that fails. "], "caution": "Some of these results are doubtful; see the notes after them.", "molecules": {"CuI": {"spin": "singlet", "charges_e": ["Cu +0.36"], "dipole_D": 5.15, "symmetry_number": 1}, "CH3CH2I": {"spin": "singlet", "reacting_bonds": ["C–I 2.13 Å, order 1.03"], "charges_e": ["C -0.08"], "dipole_D": 1.91, "symmetry_number": 1}, "Cu(C2H5)I2": {"spin": "triplet", "reacting_bonds": ["Cu–C 2.02 Å, order 0.68", "Cu–I 2.48 Å, order 0.70"], "charges_e": ["Cu +0.32"], "dipole_D": 4.6, "symmetry_number": 1}}, "the_parted_bond_in_the_product": "C–I 4.19 Å, order 0.00", "reaction_enthalpy_at_298_K_kJ_mol": {"ωB97M-V": 61.0, "PW6B95-D3(BJ)": 39.5, "PBE0-D3(BJ)": 33.2, "r²SCAN-D4": -18.2, "CCSD(T)": 52.6, "range": "79.2 kJ/mol, 194% of their mean size", "signs": "differ"}, "of_which_zero_point_kJ_mol": -8.6, "reaction_entropy_at_298_K_J_mol_K": -104.7, "ωB97M-V_reaction_free_energy_at_1_bar_kJ_mol": {"100 °C": 101.4, "200 °C": 113.7, "300 °C": 125.9, "400 °C": 138.1}, "paths": [{"whole_spin": "singlet", "tries": 192, "path": "The lowest found, which DFT didn't confirm whole, so it has no rate. A lower one may exist.", "stages": [{"no_saddle_in_DFT": "The potential has one between the reactants' complex and the product. DFT converged one from it, but its descents didn't reach those minima.", "electronic_energy_of_the_potentials_saddle_over_the_free_reactants_kJ_mol": {"ωB97M-V": -24.1, "PW6B95-D3(BJ)": -39.3, "PBE0-D3(BJ)": -44.4, "r²SCAN-D4": -93.8, "range": "69.7 kJ/mol, 138% of their mean size", "signs": "agree"}}], "lowest_complexes_found": [{"what": "the reactants' complex", "enthalpy_over_the_free_reactants_at_298_K_kJ_mol": {"ωB97M-V": -104.9, "PW6B95-D3(BJ)": -107.0, "PBE0-D3(BJ)": -112.6, "r²SCAN-D4": -128.7, "range": "23.8 kJ/mol, 21% of their mean size", "signs": "agree"}, "entropy_at_298_K_J_mol_K": -133.6, "parting": ["C–I 2.14 Å, order 0.99"], "forming": ["Cu–C 3.39 Å, order 0.00", "Cu–I 2.47 Å, order 0.62"], "charge_on_the_first_reactants_atoms_e": -0.25}]}, {"whole_spin": "triplet", "tries": 192, "path": "The lowest found. A lower one may exist.", "stages": [{"saddle_between": "the reactants' complex and the product, by descents in DFT", "imaginary_mode_cm-1": "306i", "enthalpy_over_the_free_reactants_at_298_K_kJ_mol": {"ωB97M-V": 209.1, "PW6B95-D3(BJ)": 169.7, "PBE0-D3(BJ)": 157.6, "r²SCAN-D4": 110.4, "CCSD(T)": 210.3, "range": "99.9 kJ/mol, 58% of their mean size", "signs": "agree"}, "of_which_zero_point_kJ_mol": -3.4, "entropy_at_298_K_J_mol_K": -126.9, "parting": ["C–I 2.28 Å, order 0.73"], "forming": ["Cu–C 4.34 Å, order 0.13", "Cu–I 2.48 Å, order 0.88"], "other_bonds_between_the_two": ["I–I 3.61 Å, order 0.13"], "charge_on_the_first_reactants_atoms_e": -0.05, "spin_on_them": 1.34, "structure_Å": "Cu 0.00 0.00 0.00; I -0.27 1.76 -1.70; C 2.21 4.19 0.83; H 1.94 4.22 1.90; H 1.28 4.16 0.24; H 2.74 5.12 0.59; C 3.09 3.00 0.52; H 4.00 2.92 1.15; H 3.34 2.88 -0.54; I 2.00 1.05 1.02"}]}], "rates": {"whole_spin": "triplet", "caution": "The singlet path has no rate, and may lie lower, so the real rate may be far higher than the one given.", "°C": [100, 200, 300, 400], "log10_rate_constant_cm3_per_molecule_and_s": {"ωB97M-V": [-42.4, -36.2, -32.1, -29.2], "PW6B95-D3(BJ)": [-36.9, -31.8, -28.5, -26.2], "PBE0-D3(BJ)": [-35.2, -30.5, -27.4, -25.3], "r²SCAN-D4": [-28.6, -25.3, -23.1, -21.6], "CCSD(T)": [-42.6, -36.3, -32.2, -29.3], "range": [14.0, 11.0, 9.1, 7.7]}, "ωB97M-V_log10_chance_per_collision": [-32.8, -26.6, -22.6, -19.8], "ωB97M-V_limited_at_300_°C_by": "a saddle", "ωB97M-V_tunnelling_factor_at_the_highest_saddle": [1.1, 1.0, 1.0, 1.0]}, "doubts": ["A single product has to lose its energy in collisions, so at a reactor's low pressure the rate can be far lower, or the product may fall apart in another way.", "The singlet path has no rate, and may lie lower, so the real rate may be far higher than the one given.", "Only side-on paths were sought, and none by attack on the carbon's back or by radicals.", "Some of these results are doubtful; see the notes after them."], "notes_on_the_results": {"caution": ["No singlet minimum was found for Cu(C2H5)I2. In ωB97X-D3(BJ) every such start rearranged, the best to a form at least 171 kJ/mol lower, in which a new C–I bond has formed and a ligand has left the Cu. So the values below are for a high-lying triplet, and not for what the pair would really form."], "doubts": ["In ωB97X-D3(BJ) Cu(C2H5)I2 has a singlet form at least 171 kJ/mol lower, in which a new C–I bond has formed and a ligand has left the Cu, so it may not last.", "CCSD(T) is unsure for the triplet saddle, whose T1 diagnostic is 0.051.", "The rate is the triplet path's, which the reactants in their lowest spins can reach only by a change of spin. That crossing wasn't calculated, and can make it far slower.", "The product's values are for its lowest isomer, whose new ligands are 137° apart. The path may end in a higher isomer that has them side by side, and no way between the two was sought."]}, "run_times": ["search over shapes, conformers and spins, with the learned potential OrbMol-v2, 3 runs (2 to 10 atoms): 12 to 28 s each on 4 vCPUs (AMD EPYC, Intel Xeon).", "ωB97X-D3(BJ) relaxations and vibrations, and single points in four functionals, in PySCF (2 atoms): 67 s on 16 vCPUs (AMD EPYC).", "ωB97X-D3(BJ) relaxations and vibrations, and single points in four functionals, in PySCF (8 atoms): 100 s on 4 vCPUs (AMD EPYC).", "ωB97X-D3(BJ) relaxations and vibrations, and single points in four functionals, in PySCF (10 atoms): 2,858 s on 8 vCPUs (AMD EPYC).", "search for a reaction's path, with the learned potential OrbMol-v2, 4 runs (10 atoms): 136 to 246 s each on 16 vCPUs (AMD EPYC, Intel Xeon).", "ωB97X-D3(BJ) saddle search and vibrations, and single points in four functionals, in PySCF, 2 runs (10 atoms): 2,706 to 3,540 s each on 8 vCPUs (AMD EPYC).", "ωB97X-D3(BJ) relaxation of a complex, its vibrations, and single points in four functionals, in PySCF (10 atoms): 489 s on 8 vCPUs (AMD EPYC).", "CCSD(T) in a triple-zeta basis, and MP2 in that and a quadruple-zeta one, in PySCF, 2 runs (10 atoms): 10,809 to 11,068 s each on 32 vCPUs (AMD EPYC).", "CCSD(T) in a triple-zeta basis, and MP2 in that and a quadruple-zeta one, in PySCF (2 atoms): 81 s on 4 vCPUs (AMD EPYC).", "CCSD(T) in a triple-zeta basis, and MP2 in that and a quadruple-zeta one, in PySCF (8 atoms): 102 s on 8 vCPUs (AMD EPYC)."]}